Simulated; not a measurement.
{"formula": "Ra2GdNbO6", "space_group": "Fm-3m", "property": "magnetocrystalline anisotropy and orbital moments", "method": {"name": "r²SCAN with spin–orbit coupling, by second variation with a local stand-in for r²SCAN's exchange–correlation kernel in the spins' response", "program": "dft", "known_error": "We haven't tested its orbital moments against measurements."}, "notes": ["These values belong to the calculated collinear order, which may well not be the real one, and another order would have others.", "The crystal and its order are cubic, so to second order in the coupling no direction is favoured. The fourth-order constant that is left isn't calculated.", "Orbital moments are means over a site's atoms, within atomic spheres, in second variation, and positive where parallel to the atom's spin.", "The finest k-mesh has 64 points, with 95 empty bands and a smearing of 0.05 eV.", "The remaining notes are on the crystal's structure and ground state.", "Nearly all the compounds of Ra from which the hull is built are copies of like elements' compounds, so a missing competing phase is likelier than usual.", "In a wide-gap oxide of Ti, V, Nb, Ta, Mo or W, the gap in r²SCAN is typically 0 to 15% below the measured edge of absorption, by our tests.", "r²SCAN can choose the wrong magnetic order, or give one to a crystal that really has none."], "caution": "The crystal's structure or ground state is in some doubt; see the notes after the results.", "structure": {"cell": {"a": 8.597}, "sites": [["Ra", "8c", 0.25, 0.25, 0.25], ["Gd", "4a", 0, 0, 0], ["Nb", "4b", 0.5, 0.5, 0.5], ["O", "24e", 0.2667, 0, 0]], "relaxed_in": "r²SCAN", "starting_structure": "a guess, made by putting other elements into another crystal's structure, with its cell estimated from like compounds, by learned potentials and a fit to DFT's volumes"}, "values": {"anisotropy_constant_MJ_per_m3": null, "spin_magnetisation_T": 0.51, "orbital_moments_μB": {"spins along a": {"Gd": 0.012}}}, "ground_state": {"method": "r²SCAN", "program": "dft", "energy_above_hull_meV_per_atom": 0, "magnetic_order": "ferromagnetic", "kind_of_order_is_decided_in_this_method": false}, "notes_on_the_results": {"notes": ["Spin–orbit coupling is added to the collinear state by second variation. In r²SCAN the spin moments within atomic spheres are Gd 6.84 μB. Without spin–orbit coupling, and on a rough k-mesh, the gap is about 3.3 eV.", "The remaining notes are on the crystal's structure and ground state.", "The magnetic order is undecided, since the lowest states are too close to rank with confidence.", "The gap depends on the order: in r²SCAN and on the same k-points, another state, with opposed spins and no net moment, has a gap that is 0.11 eV wider."]}, "run_times": {"this_property": ["r²SCAN single point with force-theorem magnetic anisotropy (10 atoms, 4×4×4 k-mesh, spin-polarised): 48 s on 4 vCPUs (Intel Xeon)."]}}